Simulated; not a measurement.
{"property": "nucleation of a metal on a surface: a small cluster, flat against heaped", "metal": "Pd", "atoms": 4, "substrate": "bare monoclinic HfO₂(-111)", "series": ["Pd clusters on bare monoclinic HfO₂(-111), by the number of atoms", "Clusters of 4 atoms on bare monoclinic HfO₂(-111), by the metal", "Clusters of 4 Pd atoms, by the substrate"], "slab": "The slab was cut from the bulk crystal, with 3 trilayers, of which the lowest is held. Its back is bare and relaxed. Its cell has 108 atoms.", "method": "Plane-wave PAW DFT, with a dipole correction, a 2×2 k-mesh and 0.03 eV of Gaussian smearing, from which the energies are extrapolated to none. r²SCAN+rVV10 (cutoff 570 eV) chose the structures. PBEsol (510 eV) and rev-vdW-DF2 (510 eV) relaxed those again wherever they give a value, with no wider search. All are on r²SCAN+rVV10's lattice. HSE06+D3(BJ) (510 eV) gives single points on r²SCAN+rVV10's structures. In the DFT code each final energy had a search for lower electronic states with collinear spins, which doesn't try every magnetic order. There is no spin–orbit, zero-point or thermal term, and no vibrations were calculated. The free atom is in each method's lowest state, which needn't be the real atom's.", "search": "The learned potentials PET-MAD-S v1.6.0 and PET-OMat-S v1.0.0 (with D3) and a third one relaxed 450 random, grown and altered starts, and any that split or came within 4.3 Å of its periodic image was dropped. r²SCAN+rVV10 at 450 eV on a 1×1 k-mesh shifted off Γ began to relax 22 of their low structures, and went on with 8, of which 4 had the full settings. A potential also chose some of the relaxations' steps, but every structure here ends on DFT's own forces (at most 0.06 eV/Å, or 0.08 in the other relaxed methods).", "definitions": "A cluster is heaped if an atom sits on top of others, or stands over 1.2 Å above one and clearly further from the slab, so an upright one counts. Any other is called flat, and can be tilted, puckered or even three-dimensional. Either may be a saddle. One under which a bond of the slab has parted counts apart, as reacted. Reactions, alloying and defects weren't searched for. But for their difference, the energies are of the lower of flat and heaped, and a positive binding is a gain.", "known_errors": "This method missed our own marks against measurements. In r²SCAN+rVV10, dimers' binding on metals had a median error of 47% (0.09 eV; always guessing the measured median gives 34%), too strong in 6 of 14, with the right sign in 10 of 11 changes over 0.1 eV. Lone atoms' binding, nearly all on metals, had a median error of 26% (0.53 eV; always guessing the measured median gives 15%), too strong in 21 of 26, with the right sign in 48 of 62 changes over 0.1 eV. Whether the flat cluster of six is the lower gave the observed wetting in 50 of 59 pairs, and wrongly said 'wets' in 9 and 'does not wet' in 0, while guessing that metals alone are wetted gets 50. No nitride, silica or passivated face was among these. A search of twice the effort from another seed, on 25 random pairs of this sort, ended over 0.1 eV lower for 8 of 129 structures and as much higher for 1 (by at most 1.2 eV, or 11% of that one's binding against free atoms). It found 6 forms that the first hadn't, and missed 3. With a denser mesh (and a metal one layer thicker) or a wider sheet, the binding per atom of 12 clusters of four against free atoms moved by at most 0.09 eV (2%). Heaped less flat moved by at most 0.11 eV (10% of its mean size), but for one case whose new search missed the lowest heap, by 2.0 eV.", "doubts": ["Bulk Pd is magnetic in r²SCAN+rVV10, which the real metal isn't."], "energies_eV": {"heaped less flat, for the whole cluster (positive if flat is lower)": {"r²SCAN+rVV10": -0.48, "PBEsol": -0.44, "rev-vdW-DF2": -0.45, "HSE06+D3(BJ)": -0.37}, "binding per atom, against lone adatoms": {"r²SCAN+rVV10": 0.63, "PBEsol": 0.65, "rev-vdW-DF2": 0.6, "HSE06+D3(BJ)": 0.49}, "binding of the last atom, against a lone adatom": {"r²SCAN+rVV10": 1.31, "PBEsol": 1.45, "rev-vdW-DF2": 1.41}, "energy per atom over the bulk metal": {"r²SCAN+rVV10": 1.43, "PBEsol": 1.49, "rev-vdW-DF2": 1.38}, "binding per atom, against free atoms": {"r²SCAN+rVV10": 3.01, "PBEsol": 2.96, "rev-vdW-DF2": 2.65, "HSE06+D3(BJ)": 2.4}, "binding against two clusters, of 2 and 2 atoms": {"r²SCAN+rVV10": 1.84, "PBEsol": 2.06, "rev-vdW-DF2": 1.81, "HSE06+D3(BJ)": 1.74}}, "agreement_on_the_sign": {"heaped less flat, for the whole cluster (positive if flat is lower)": "all 4 methods agree", "binding per atom, against lone adatoms": "all 4 methods agree"}, "structures_in_r²SCAN+rVV10": {"surface_cell_ang": [[11.87, 0.0], [-4.94, 11.03]], "flat": {"shape": "planar", "raised_atoms": 0, "distances_between_neighbours_ang": [2.51, 2.58, 2.58, 2.66, 2.68], "each_atom's_nearest_in_the_slab_ang": ["O 2.14, O 2.44", "Hf 2.76, O 2.95", "O 2.16", "O 2.09"], "heights_over_the_clean_slab's_highest_atom_but_H_ang": [0.83, 1.44, 0.89, 1.34], "largest_move_of_a_slab_atom_but_H_ang": 0.33, "bader_charge_e": -0.03, "atoms'_Hirshfeld_moments_muB": [0.4, 0.2, 0.0, -0.4], "moment_of_the_cell_muB": 0.0, "highest_filled_and_lowest_empty_level_on_the_mesh_from_the_vacuum_eV": [-5.01, -4.25], "binding_within_the_cluster_lifted_off_and_frozen_eV": 6.68, "binding_of_that_frozen_cluster_to_the_slab_eV": 4.88, "distance_to_its_periodic_image_ang": 9.0, "atoms_from_its_middle_ang": ["Pd -0.48 -2.06 -0.30", "Pd -1.27 0.24 0.31", "Pd 0.40 2.13 -0.23", "Pd 1.35 -0.31 0.22"], "nearest_slab_atoms_ang": ["O 1.47 -0.34 -1.87", "O -2.28 -2.90 -1.10", "O 1.27 3.64 -1.51", "O 0.57 -3.89 -1.52", "Hf 2.45 1.67 -2.00", "Hf -0.63 0.17 -2.38", "O -0.22 -1.85 -3.08", "Hf -0.58 3.57 -2.59", "O -2.62 -0.42 -2.23", "Hf -1.22 -3.78 -2.65", "O 0.60 1.72 -3.26", "Hf 1.83 -2.38 -2.29", "O 3.97 0.75 -1.10", "O -1.66 4.34 -1.11", "O -1.84 1.94 -2.45"]}, "heaped": {"shape": "three-dimensional", "raised_atoms": 1, "distances_between_neighbours_ang": [2.52, 2.52, 2.56, 2.61, 2.72, 2.72], "each_atom's_nearest_in_the_slab_ang": ["O 2.21", "O 2.12", "O 2.20", "Hf 4.40"], "heights_over_the_clean_slab's_highest_atom_but_H_ang": [1.14, 1.16, 0.73, 2.97], "largest_move_of_a_slab_atom_but_H_ang": 0.45, "bader_charge_e": -0.01, "atoms'_Hirshfeld_moments_muB": [0.5, 0.4, 0.4, 0.5], "moment_of_the_cell_muB": 2.0, "highest_filled_and_lowest_empty_level_on_the_mesh_from_the_vacuum_eV": [-5.01, -4.19], "binding_within_the_cluster_lifted_off_and_frozen_eV": 7.5, "binding_of_that_frozen_cluster_to_the_slab_eV": 4.53, "distance_to_its_periodic_image_ang": 9.6, "atoms_from_its_middle_ang": ["Pd -0.76 -1.39 -0.36", "Pd 1.56 -0.20 -0.34", "Pd -0.67 1.30 -0.77", "Pd -0.13 0.28 1.47"], "nearest_slab_atoms_ang": ["O 2.37 -0.83 -2.20", "O -0.94 1.49 -2.95", "O -1.32 -3.22 -1.47", "O -0.76 3.76 -1.49", "O -1.74 -0.91 -2.88", "Hf 0.25 -0.35 -2.87", "Hf -2.92 0.87 -2.71", "Hf 0.41 3.11 -2.98", "Hf 3.36 1.17 -2.39", "Hf -2.95 -2.52 -2.45"]}}, "states_in_HSE06+D3(BJ)": {"flat": {"moment_of_the_cell_muB": 0.0, "highest_filled_and_lowest_empty_level_on_the_mesh_from_the_vacuum_eV": [-5.5, -3.6]}, "heaped": {"moment_of_the_cell_muB": 2.0, "highest_filled_and_lowest_empty_level_on_the_mesh_from_the_vacuum_eV": [-5.63, -3.66]}, "clean slab": {"band_edges_from_the_vacuum_on_a_2x2_mesh_through_Gamma_eV": [-7.52, -1.91]}, "D3's_part_of_heaped_less_flat_which_can_jump_with_coordination_eV": 0.16}, "lone_adatom": {"binding_against_the_free_atom_eV": {"r²SCAN+rVV10": 2.38, "PBEsol": 2.31, "rev-vdW-DF2": 2.05, "HSE06+D3(BJ)": 1.91}, "in_r²SCAN+rVV10": {"each_atom's_nearest_in_the_slab_ang": ["O 2.27, O 2.32, Hf 2.58"], "heights_over_the_clean_slab's_highest_atom_but_H_ang": [0.62], "largest_move_of_a_slab_atom_but_H_ang": 0.29, "bader_charge_e": 0.06, "atoms'_Hirshfeld_moments_muB": [0.0], "moment_of_the_cell_muB": 0.0, "highest_filled_and_lowest_empty_level_on_the_mesh_from_the_vacuum_eV": [-5.25, -2.56]}}, "free_atom's_unpaired_electrons": {"r²SCAN+rVV10": 0.0, "PBEsol": 0.0, "rev-vdW-DF2": 0.0, "HSE06+D3(BJ)": 0.0}, "bulk_metal_cohesive_energy_eV": {"r²SCAN+rVV10": 4.44, "PBEsol": 4.44, "rev-vdW-DF2": 4.02}, "clean_slab_in_r²SCAN+rVV10": {"band_edges_from_the_vacuum_on_a_2x2_mesh_through_Gamma_eV": [-6.84, -2.35]}, "other_runs": "Those of the lone adatom, the clean slab and the other references are in this pair's record of two atoms, and each smaller cluster's in its own.", "run_times": ["relaxations with a learned potential, and not DFT, 5 runs (112 atoms): 1 to 22 s each on one shared H100.", "search for a cluster's structures on the learned potential PET-MAD-S v1.6.0 (112 atoms): 554 s on 8 vCPUs (AMD EPYC).", "search for a cluster's structures on the learned potential PET-OMat-S v1.0.0 (112 atoms): 407 s on 8 vCPUs (AMD EPYC).", "r²SCAN+rVV10 points of a first look at a cluster, in the DFT code, 11 runs (112 atoms): 189 to 507 s each on 8 vCPUs (AMD EPYC, Intel Xeon).", "r²SCAN+rVV10 points of a first look at a cluster (first steps chosen on PET-MAD-S v1.6.0, corrected to them), in the DFT code, 7 runs (112 atoms): 193 to 685 s each on 8 vCPUs (AMD EPYC, AMD EPYC 9755, Intel Xeon).", "r²SCAN+rVV10 points of a first look at a cluster (first steps chosen on PET-OMat-S v1.0.0, corrected to them), in the DFT code, 4 runs (112 atoms): 221 to 776 s each on 8 vCPUs (AMD EPYC, Intel Xeon).", "r²SCAN+rVV10 points that relax a cluster, in the DFT code, 5 runs (112 atoms): 93 to 404 s each on 8 vCPUs (AMD EPYC, Intel Xeon).", "r²SCAN+rVV10 points that relax a cluster (first steps chosen on PET-OMat-S v1.0.0, corrected to them), in the DFT code, 2 runs (112 atoms): 346 to 2,120 s each on 8 vCPUs (AMD EPYC, Intel Xeon).", "r²SCAN+rVV10 points that relax a cluster (first steps chosen on PET-MAD-S v1.6.0, corrected to them), in the DFT code (112 atoms): 278 s on 8 vCPUs (AMD EPYC).", "r²SCAN+rVV10 points that relax a cluster, with the search for lower states, in the DFT code, 3 runs (112 atoms): 2,284 to 2,990 s each on 16 vCPUs (AMD EPYC 9755, Intel Xeon).", "r²SCAN+rVV10 points that relax a cluster, with the search for lower states (first steps chosen on PET-MAD-S v1.6.0, corrected to them), in the DFT code (112 atoms): 2,522 s on 16 vCPUs (Intel Xeon).", "PBEsol points that relax a cluster, with the search for lower states, in the DFT code, 2 runs (112 atoms): 1,245 to 1,523 s each on 16 vCPUs (Intel Xeon).", "rev-vdW-DF2 points that relax a cluster, with the search for lower states, in the DFT code, 2 runs (112 atoms): 585 to 979 s each on 16 vCPUs (AMD EPYC, Intel Xeon).", "HSE06+D3(BJ) single point of a cluster on its slab, with the search for lower states, in the DFT code, 2 runs (112 atoms): 5,975 to 15,727 s each on 32 vCPUs (AMD EPYC 9755, Intel Xeon).", "r²SCAN+rVV10 single points of a cluster lifted off its slab, with the search for lower states, in the DFT code, 2 runs (4 atoms): 163 to 217 s each on 8 vCPUs (AMD EPYC 9755)."]}